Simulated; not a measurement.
{"formula": "K6PbI8", "space_group": "Fm-3m", "property": "orbital make-up of the electronic states", "method": {"name": "r²SCAN+rVV10, with Löwdin's projections of the states", "program": "our DFT code", "known_error": "In our tests on 61 crystals, our DFT code and VASP agreed within 0.05 eV on a centre and 1 point on a share nine times in ten, but another choice of orbitals often changes a share by 10 to 60% of itself, and typically moves a centre by 0.1 eV, or by 0.3 for an early metal's d and 0.7 for a metal's p."}, "notes": ["Our DFT code projects the states on free atoms' orbitals, made orthogonal by Löwdin's method, and our own script averages over energy, so counts and shares are approximate.", "A shell's centre is the mean energy of the middle 80% of its filled states, over all its element's atoms, and its marks are the means around their 10% and 90% points. Its count includes its share of the bonds, so a formally empty shell has one too.", "Energies are from the valence-band top, and states are counted down to −17 eV. A shell may have gaps between its marks, so its centre is a mean and needn't be a level. Weight in a distant band can pull a mark far out, and the centre too.", "The shares of the highest filled and the lowest empty state are means over any states that are degenerate with them. Those within 0.3 eV can differ, since a flatter band nearby can outweigh that state.", "The rest of the states lies in shells that aren't named, such as most elements' outer s, or in no orbital, as between the atoms. Most metals' empty p shells aren't projected on, so their neighbours' counts and shares take in part of that weight.", "These states are calculated without spin–orbit coupling, which would split I 5p and Pb 6p.", "The remaining notes are on the crystal's structure and ground state.", "Without spin–orbit coupling, the gap in r²SCAN+rVV10 of a halide of Tl or Pb is typically about 10% too narrow.", "With spin–orbit coupling a gap in r²SCAN+rVV10 is usually too narrow, so it needn't be nearer the real one than the gap without."], "values": {"filled_shells": {"K 3p": {"electrons_per_atom": 6.0, "centre_eV": -12.62, "lower_mark_eV": -12.7, "upper_mark_eV": -12.5}, "Pb 6s": {"electrons_per_atom": 2.0, "centre_eV": -6.54, "lower_mark_eV": -7.9, "upper_mark_eV": -1.6}, "Pb 6p": {"electrons_per_atom": 1.6, "centre_eV": null, "lower_mark_eV": null, "upper_mark_eV": -1.6}, "I 5p": {"electrons_per_atom": 5.6, "centre_eV": -0.98, "lower_mark_eV": -1.8, "upper_mark_eV": -0.5}}, "shares_within_0.3_eV_of_the_valence_band_top_percent": {"I 5p": 85, "Pb 6s": 14, "the rest": 1}, "shares_within_0.3_eV_of_the_conduction_band_bottom_percent": {"Pb 6p": 60, "I 5p": 19, "the rest": 20}, "shares_of_the_highest_filled_state_percent": {"I 5p": 85, "Pb 6s": 14, "the rest": 1}, "shares_of_the_lowest_empty_state_percent": {"Pb 6p": 58, "I 5p": 18, "the rest": 24}}, "structure": {"cell": {"a": 13.938}, "sites": [["K", "24d", 0, 0.25, 0.25], ["Pb", "4a", 0, 0, 0], ["I", "8c", 0.25, 0.25, 0.25], ["I", "24e", 0.2338, 0, 0]], "relaxed_in": "r²SCAN+rVV10", "starting_structure": "a guess, made by putting other elements into another crystal's structure, and relaxing or resizing it with learned potentials"}, "ground_state": {"method": "r²SCAN+rVV10", "program": "our DFT code", "energy_above_hull_meV_per_atom": 6, "magnetic_order": "none"}, "notes_on_the_results": {"notes": ["Part of Pb 6p lies far down, among the s bands, which pull its lower mark down to −9.8 eV, and can pull its centre too, which comes out at −2.54 eV, so neither is given as a value.", "The highest energy at which K 3p holds most of the states is −12.57 eV, and the next band begins 1.05 eV above that."]}, "run_times": {"this_property": ["Our DFT code, r²SCAN+rVV10 single point with density of states (15 atoms, 3×3×3 k-mesh, 7×7×7 k-mesh for the density of states): 36 s on 16 vCPUs (Intel Xeon)."]}}